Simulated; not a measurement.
{"what": "Reduction of Cr(VI) with 5 × fluoride, at a net charge of −2, to Cr(III), with a proton for each electron", "ligand": {"name": "fluoride", "as_a_neutral_molecule": "HF", "SMILES_without_its_movable_protons,_and_with_its_donors_numbered": "[F-:1]"}, "about": "An equilibrium in water at 25 °C and infinite dilution, of the sort that decides what wet etches, cleans and polishes dissolve and keep in solution. A complex here has one central atom, and is given in its lowest form found, with whatever number of bound waters that has. Ions and ligands are crossed to fill series, so many of these species would really precipitate, polymerise or react further, or form too slowly to be seen, and none of that is considered.", "series": ["Reduction of M(VI) with 5 × fluoride, at a net charge of −2, to M(III), with a proton for each electron", "Reduction of Cr(VI) with 5 × L, at a net charge of −2, to Cr(III), with a proton for each electron", "Reduction of Cr(VI) with n × fluoride, at a net charge of −2, to Cr(III), with a proton for each electron", "Reduction of Cr(VI) with 5 × fluoride, at a net charge of q, to Cr(III), with a proton for each electron"], "method": "The learned potential OrbMol-v2, with a cheap continuum and corrections from DFT, searched the number of bound waters, the donors, the protons' places, the shape and the conformation. The lowest forms were then relaxed in B3LYP-D4 by PySCF, in C-PCM water with SMD's radii, with def2-SVP on H to F, def2-TZVP on heavier atoms (less the main groups' f functions), and diffuse functions on N, chalcogens and halogens.", "no_result": "No stable form of Cr(VI) with 5 × fluoride, at a net charge of −2, was found. As DFT relaxed it: in 12 attempts, a ligand came off the centre. That doesn't show that there is none.", "run_times": ["a search by a learned potential (OrbMol-v2, with a cheap continuum), with single points and forces by B3LYP-D4 in C-PCM water in PySCF, 2 runs (9 atoms): 86 to 134 s each on 8 vCPUs (AMD EPYC, Intel Xeon).", "relaxation of the likeliest forms by B3LYP-D4 in C-PCM water, in PySCF, 8 runs (9 atoms): 163 to 376 s each on 8 vCPUs (AMD EPYC, Intel Xeon).", "a search by a learned potential (OrbMol-v2, with a cheap continuum and a closed-shell stand-in for the centre), with single points and forces by B3LYP-D4 in C-PCM water in PySCF, 2 runs (9 to 12 atoms): 149 to 162 s each on 8 vCPUs (AMD EPYC).", "a search by a learned potential (OrbMol-v2, with a cheap continuum), with single points by B3LYP-D4 in C-PCM water in PySCF, 2 runs (3 to 9 atoms): 18 to 121 s each on 8 vCPUs (AMD EPYC).", "relaxation of the likeliest forms by B3LYP-D4 in C-PCM water, in PySCF (3 atoms): 17 s on 4 vCPUs (AMD EPYC).", "vibrations by B3LYP-D4 in C-PCM water, in PySCF, 4 runs (2 to 9 atoms): 5 to 219 s each on 4 vCPUs (AMD EPYC).", "def2-TZVPD single points in PySCF, in four functionals in SMD water, and in ωB97M-V also in C-PCM and a vacuum, 6 runs (2 to 9 atoms): 5 to 339 s each on 4 vCPUs (AMD EPYC, Intel Xeon).", "a search by a learned potential (OrbMol-v2, with a cheap continuum and a closed-shell stand-in for the centre), with single points by B3LYP-D4 in C-PCM water in PySCF (9 atoms): 72 s on 8 vCPUs (Intel Xeon).", "a search of outer waters by a learned potential (OrbMol-v2, with a cheap continuum), 2 runs (45 atoms): 667 to 885 s each on 32 vCPUs (AMD EPYC).", "relaxation with outer waters by B3LYP-D4 in C-PCM water, in PySCF, 4 runs (45 atoms): 871 to 1,337 s each on 16 vCPUs (AMD EPYC, Intel Xeon).", "a search of outer waters by a learned potential (OrbMol-v2, with a cheap continuum), with a closed-shell stand-in for the centre, 2 runs (45 atoms): 916 to 923 s each on 32 vCPUs (AMD EPYC).", "vibrations with outer waters by B3LYP-D4 in C-PCM water, in PySCF, 4 runs (45 atoms): 1,214 to 1,829 s each on 32 vCPUs (AMD EPYC).", "def2-TZVPD single points in PySCF, in three functionals in SMD water, 2 runs (45 atoms): 907 to 1,334 s each on 16 vCPUs (AMD EPYC, Intel Xeon).", "a search by a learned potential (OrbMol-v2, with a cheap continuum), with single points and forces by B3LYP-D4 in C-PCM water in PySCF, 2 runs (9 atoms): 107 to 153 s each on 16 vCPUs (AMD EPYC).", "a search by a learned potential (OrbMol-v2, with a cheap continuum and a closed-shell stand-in for the centre), with single points and forces by B3LYP-D4 in C-PCM water in PySCF, 2 runs (9 atoms): 108 to 109 s each on 16 vCPUs (AMD EPYC).", "relaxation by B3LYP-D4 in C-PCM water, in PySCF (2 atoms): 17 s on 4 vCPUs (AMD EPYC)."]}